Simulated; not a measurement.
{"material": "Fm-3m PbS(110) on Ia-3 La₂O₃(110)", "family": "junctions of semiconductors and insulators", "design": {"substrate": "La2O3 Ia-3", "film": "PbS", "fit": 1}, "method": "One abrupt interface between two stoichiometric slabs in vacuum, at 0 K, with the film strained to the substrate. Indices are on the axes of each space group's standard setting. Each crystal was relaxed beforehand in r²SCAN+rVV10 in VASP. The learned potential PET-MAD ranked its faces and endings, and with D3 chose the arrangement, and but for magnetic metals and some other magnets set the film's thinning and inner displacements and each slab's far face, which DFT holds as they are. r²SCAN+rVV10 in our DFT code (PAW, 480 eV, dipole correction) relaxed up to 6 Å on each side of the interface, and the same atoms of each slab alone, for up to three pairs of endings. The values are those of the pair with the highest work of separation less the cost of its two cuts, which is the potential's less what the bare slabs gain in DFT. Band edges are those of the unstrained bulk crystals in HSE06, plus any spin–orbit shift, lined up by the atoms' potentials in each slab's middle, and followed to the interface along any field there. The spin–orbit shifts of PbS are HSE06's own, on that build. They're how far the whole zone's edges move, against the mean potential, when the coupling is turned on. The spin–orbit shifts of La₂O₃ are from r²SCAN in VASP.", "check_against_measurements": {"summary": "The valence offsets were compared with published measurements on 103 pairs, whatever face was measured, and the conduction offsets on 40, many of them derived from measured gaps. They were 0.91 and 0.93 eV off (root mean square). Half of the valence offsets were within 0.38 eV, but 19 missed by over 1 eV, and the worst by 3.9 eV. Sorted afterwards, those with a face that is said to be made neutral by a partly filled plane, or with a warning of a field, did no better than predicting no change, and those with a gap of over 6 eV were about 1.2 eV off. The work and the dipole are unchecked. About a fifth of the library was added after this comparison: most of its magnets, ordered alloys and semimetals, every crystal of over 24 atoms, and those with Pr, Nd or a noble gas.", "properties": {"valence offset": {"bar": "missed, with a mean error in a change of 0.92 eV, against a bar of 0.35 and 1.76 for predicting no change", "least_change_taken_as_resolved": "0.95 eV"}, "conduction offset": {"bar": "missed, with a mean error in a change of 0.70 eV, against a bar of 0.35 and 1.42 for predicting no change", "least_change_taken_as_resolved": "0.95 eV"}}}, "known_limit": "Our DFT code often warns that a k-mesh, which is shifted off Γ, lacks the crystal's symmetry. For 107 bulk crystals with that warning, the HSE06 gaps were within 0.1 eV of VASP's. Its effect on the slabs is untested.", "warnings": ["Only those faces of La₂O₃ that have small cells were tried, so it may have one of lower energy.", "Nothing tests how far the two crystals would react in time, or whether this interface could be grown. Other faces, endings or oxygen contents can give very different values."], "caution": "Some of these results are doubtful; see the notes after them.", "substrate": {"formula": "La2O3", "space_group": "Ia-3", "lattice_lengths_A": [11.335, 11.335, 11.335], "face": "(110)", "cells_in_the_ending": 1, "outer_planes_before_relaxing": "LaO₃, La₃O₃ at 0.4 Å, La₃O₄ at 2.2 Å, LaO₂ at 2.5 Å", "on_the_relaxed_bare_face": "each element's outermost atom lies at a depth of 0.0 Å for O and 0.1 Å for La", "hse06_gap_eV": 4.91, "r2scan_rvv10_gap_without_spin_orbit_coupling_eV": 3.78, "spin_orbit_coupling_included": true, "bare_ionisation_energy_eV": 5.17, "bare_electron_affinity_eV": 0.26}, "film": {"formula": "PbS", "space_group": "Fm-3m", "lattice_lengths_A": [5.944, 5.944, 5.944], "face": "(110)", "cells_in_the_ending": 1, "outer_planes_before_relaxing": "PbS, PbS at 2.1 Å", "on_the_relaxed_bare_face": "each element's outermost atom lies at a depth of 0.0 Å for Pb and 0.2 Å for S", "note": "The lattice lengths are the unstrained crystal's, and the bare levels the strained film's.", "hse06_gap_eV": 0.3, "r2scan_rvv10_gap_without_spin_orbit_coupling_eV": 0.59, "spin_orbit_coupling_included": true, "bare_ionisation_energy_eV": 4.4, "bare_electron_affinity_eV": 4.1}, "fit": "4 cells of PbS(110) on 1 of La₂O₃(110), with [1-11] along [1-1-1], in 90.8 Å² and 188 atoms; the film is strained by −4.7% and −4.7% in the plane and +4.3% along its normal", "values": {"valence_offset_eV": 2.3, "conduction_offset_eV": -2.31, "work_of_separation_J_per_m2": 0.86, "shortest_distance_across_A": 2.35, "interface_dipole_eV": 1.53, "alignment": "straddling (type I), with the lower conduction edge in PbS and the higher valence edge in PbS"}, "standard_errors": {"work_of_separation_J_per_m2": 0.01, "valence_offset_eV": 0.03, "conduction_offset_eV": 0.03, "interface_dipole_eV": 0.1, "shortest_distance_across_A": 0.01}, "definitions": {"valence_offset_eV": "The film's valence edge less the substrate's.", "conduction_offset_eV": "The film's conduction edge less the substrate's.", "work_of_separation_J_per_m2": "The energy to part the interface into two relaxed slabs, with the film still strained.", "shortest_distance_across_A": "The shortest distance between an atom of the substrate and one of the film.", "interface_dipole_eV": "How far joining raises the film's levels against the substrate's, from where a common vacuum level puts them.", "standard_errors": "Rough allowances for tied endings, a field in a slab, charge in r²SCAN's bands or a semimetal's gap on the k-mesh. They aren't statistical, and leave out the method's own error."}, "search": ["the learned potential PET-MAD, with D3's dispersion, relaxed 32 placings of 2 pairs of endings, and has a work of separation of 0.95 J/m² for this one", "La₂O₃ ends, before relaxing and in one cell of its face, in LaO₃, La₃O₃ at 0.4 Å, La₃O₄ at 2.2 Å, LaO₂ at 2.5 Å", "PbS ends, before relaxing and in one cell of its face, in PbS, PbS at 2.1 Å"], "other_endings": ["in the same DFT with La₂O₃ ending in La₃O₄, LaO₂ at 0.4 Å, LaO₃ at 2.0 Å, La₃O₃ at 2.4 Å, which ranks 0.02 J/m² behind: valence offset +2.36 eV, conduction offset −2.25 eV, dipole +1.72 eV and work of separation 0.83 J/m², with a bare ionisation energy of 5.04 eV for La₂O₃ and Pb–O nearest across (its joined cell's furthest atom, of Pb, moved 0.62 Å; less sure, for next to no gap in the joined cell)", "another pair of endings ties with the first, in this ranking or in the potential's alone, so its values could have come first"], "bonding": "shortest distance across 2.35 Å (Pb–O, the film's atom first); contacts within 1.17 times their covalent radii and 0.7 Å of both atoms' shortest: Pb–O 3.3 per nm² at 2.35–2.39 Å, S–La 6.6 per nm² at 3.10–3.41 Å", "structure": {"cell_A": [[9.816, 0.0, 0.0], [-3.272, 9.255, 0.0], [0.0, 0.0, 56.0]], "symbols": "La O O O La La O O O La O La O O La La O O La O La O O O La La O O O La O La O O La La O O La O La O O O La La O O O La O La O O La La O O La O La O O O La La O O O La O La O O La La O O La O La O O O La La O O O La O La O O La La O O La O Pb S Pb S Pb S Pb S Pb S Pb S Pb S Pb S Pb S Pb S Pb S Pb S Pb S Pb S Pb S Pb S Pb S Pb S Pb S Pb S Pb S Pb S Pb S Pb S Pb S Pb S Pb S Pb S Pb S Pb S Pb S Pb S Pb S Pb S Pb S Pb S Pb S Pb S Pb S Pb S Pb S Pb S Pb S Pb S", "substrate_atoms": 100, "positions_from_the_learned_potential_A": [[1.87, 5.61, 6.77], [5.87, 8.56, 6.87], [5.57, 0.93, 6.82], [4.21, 5.54, 6.95], [4.71, 3.2, 7.01], [-1.84, 7.83, 6.98], [6.94, 3.51, 7.27], [2.18, 3.46, 7.17], [-0.43, 5.98, 7.06], [7.86, 1.27, 7.17], [-0.83, 9.18, 8.49], [4.75, 7.07, 8.57], [2.24, 6.88, 8.65], [-0.58, 2.4, 8.8], [-1.57, 4.6, 8.79], [1.6, 9.25, 8.84], [7.16, 6.83, 8.89], [4.27, 2.35, 9.12], [1.77, 2.19, 9.1], [7.27, 0.12, 9.14], [-1.45, 7.96, 10.68], [7.11, 3.47, 10.71], [4.34, 5.98, 10.7], [-0.54, 5.66, 10.83], [1.82, 6.04, 10.88], [8.34, 1.43, 10.88], [2.22, 3.69, 10.95], [0.87, 8.36, 11.02], [0.89, 0.88, 11.03], [4.74, 3.62, 11.09], [4.17, 9.25, 12.56], [7.99, 4.76, 12.63], [-2.49, 7.17, 12.65], [4.06, 2.02, 12.77], [4.91, 6.94, 12.86], [1.64, 2.31, 12.86], [-0.78, 2.61, 12.95], [2.49, 6.72, 13.07], [1.82, 9.12, 13.09], [5.65, 4.64, 13.16], [8.37, 1.02, 14.64], [2.38, 3.73, 14.71], [-0.9, 5.52, 14.72], [1.04, 0.95, 14.8], [-1.82, 7.83, 14.87], [4.72, 3.21, 14.87], [0.55, 8.24, 14.93], [5.5, 7.94, 15.01], [5.99, 1.17, 15.02], [1.45, 5.92, 15.09], [5.76, 4.56, 16.57], [1.45, 2.45, 16.64], [8.77, 2.27, 16.66], [2.72, 7.07, 16.78], [4.91, 0.0, 16.87], [-1.64, 4.63, 16.87], [3.82, 2.18, 16.96], [-2.23, 6.98, 17.08], [5.09, 6.81, 17.1], [0.78, 4.7, 17.17], [5.09, 3.34, 18.64], [0.55, 8.09, 18.72], [1.04, 1.32, 18.73], [5.99, 1.01, 18.8], [8.37, 1.42, 18.87], [1.82, 6.05, 18.87], [5.5, 8.3, 18.94], [7.44, 3.73, 19.02], [4.17, 5.53, 19.03], [-1.82, 8.23, 19.1], [0.89, 4.62, 20.56], [4.71, 0.14, 20.68], [4.04, 2.54, 20.63], [7.35, 6.62, 20.77], [1.64, 2.31, 20.9], [4.91, 6.93, 20.88], [2.5, 7.25, 20.93], [9.03, 2.1, 21.02], [-1.44, 4.49, 21.09], [2.37, 0.01, 21.12], [1.84, 5.68, 22.65], [5.62, 8.32, 22.72], [5.56, 0.92, 22.79], [4.32, 5.62, 22.81], [4.73, 3.25, 22.9], [-1.8, 7.82, 22.87], [7.11, 3.66, 23.0], [2.29, 3.31, 23.02], [-0.54, 5.71, 23.07], [8.01, 1.27, 23.05], [2.52, 0.06, 24.34], [4.69, 7.12, 24.65], [2.29, 7.13, 24.38], [-0.35, 2.53, 24.3], [-1.55, 4.55, 24.8], [4.92, 0.02, 24.92], [7.06, 6.65, 24.67], [4.27, 2.52, 25.06], [1.83, 2.12, 25.01], [7.35, 0.15, 25.0], [1.65, 5.44, 49.23], [3.27, 7.75, 49.09], [1.64, 8.91, 47.18], [0.01, 6.59, 47.32], [1.64, 5.44, 44.8], [3.28, 7.75, 44.76], [1.64, 8.9, 42.7], [0.0, 6.59, 42.7], [1.64, 5.43, 40.51], [3.28, 7.75, 40.51], [1.64, 8.9, 38.32], [0.0, 6.59, 38.32], [1.64, 5.43, 36.12], [3.28, 7.75, 36.12], [1.64, 8.9, 33.93], [0.0, 6.59, 33.93], [1.62, 5.43, 31.71], [3.29, 7.73, 31.81], [1.63, 8.94, 29.6], [0.03, 6.58, 29.58], [1.43, 5.73, 27.45], [3.34, 7.82, 27.57], [4.92, 3.13, 49.23], [6.54, 5.44, 49.09], [4.92, 6.6, 47.18], [3.28, 4.28, 47.32], [4.91, 3.12, 44.8], [6.55, 5.44, 44.76], [4.91, 6.59, 42.7], [3.28, 4.28, 42.7], [4.91, 3.12, 40.51], [6.55, 5.43, 40.51], [4.91, 6.59, 38.32], [3.28, 4.28, 38.32], [4.91, 3.12, 36.12], [6.55, 5.43, 36.12], [4.91, 6.59, 33.93], [3.28, 4.28, 33.93], [4.96, 3.11, 31.76], [6.57, 5.42, 31.8], [4.94, 6.59, 29.53], [3.15, 4.36, 29.23], [4.86, 2.99, 27.38], [6.5, 5.39, 27.39], [-1.62, 7.76, 49.23], [3.27, 0.81, 49.09], [1.64, 1.97, 47.18], [6.55, 8.91, 47.32], [-1.63, 7.75, 44.8], [3.28, 0.81, 44.76], [1.64, 1.96, 42.7], [6.55, 8.9, 42.7], [-1.63, 7.75, 40.51], [3.28, 0.81, 40.51], [1.64, 1.96, 38.32], [6.55, 8.9, 38.32], [-1.63, 7.75, 36.12], [3.28, 0.81, 36.12], [1.64, 1.96, 33.93], [6.55, 8.9, 33.93], [-1.67, 7.78, 31.73], [3.25, 0.85, 31.79], [1.59, 1.97, 29.5], [6.57, 8.89, 29.63], [-1.99, 7.71, 26.68], [3.22, 0.73, 27.55], [8.19, 0.81, 49.23], [-0.0, 3.12, 49.09], [8.19, 4.28, 47.18], [6.55, 1.97, 47.32], [8.19, 0.81, 44.8], [0.01, 3.13, 44.76], [8.18, 4.28, 42.7], [6.55, 1.96, 42.7], [8.18, 0.81, 40.51], [0.0, 3.12, 40.51], [8.18, 4.28, 38.32], [6.55, 1.96, 38.32], [8.18, 0.81, 36.12], [0.0, 3.12, 36.12], [8.18, 4.28, 33.93], [6.55, 1.96, 33.93], [8.21, 0.79, 31.66], [-0.01, 3.14, 31.8], [8.15, 4.29, 29.46], [6.55, 1.97, 29.61], [8.37, 0.62, 27.1], [0.04, 3.28, 27.34]], "relaxed_positions_A": [[1.87, 5.61, 6.77], [5.87, 8.56, 6.87], [5.57, 0.93, 6.82], [4.21, 5.54, 6.95], [4.71, 3.2, 7.01], [-1.84, 7.83, 6.98], [6.94, 3.51, 7.27], [2.18, 3.46, 7.17], [-0.43, 5.98, 7.06], [7.86, 1.27, 7.17], [-0.83, 9.18, 8.49], [4.75, 7.07, 8.57], [2.24, 6.88, 8.65], [-0.58, 2.4, 8.8], [-1.57, 4.6, 8.79], [1.6, 9.25, 8.84], [7.16, 6.83, 8.89], [4.27, 2.35, 9.12], [1.77, 2.19, 9.1], [7.27, 0.12, 9.14], [-1.45, 7.96, 10.68], [7.11, 3.47, 10.71], [4.34, 5.98, 10.7], [-0.54, 5.66, 10.83], [1.82, 6.04, 10.88], [8.34, 1.43, 10.88], [2.22, 3.69, 10.95], [0.87, 8.36, 11.02], [0.89, 0.88, 11.03], [4.74, 3.62, 11.09], [4.17, 9.25, 12.56], [7.99, 4.76, 12.63], [-2.49, 7.17, 12.65], [4.06, 2.02, 12.77], [4.91, 6.94, 12.86], [1.64, 2.31, 12.86], [-0.78, 2.61, 12.95], [2.49, 6.72, 13.07], [1.82, 9.12, 13.09], [5.65, 4.64, 13.16], [8.37, 1.02, 14.64], [2.38, 3.73, 14.71], [-0.9, 5.52, 14.72], [1.04, 0.95, 14.8], [-1.82, 7.83, 14.87], [4.72, 3.21, 14.87], [0.55, 8.24, 14.93], [5.5, 7.94, 15.01], [5.99, 1.17, 15.02], [1.45, 5.92, 15.09], [5.76, 4.56, 16.57], [1.45, 2.45, 16.64], [8.77, 2.27, 16.66], [2.72, 7.07, 16.78], [4.91, 0.0, 16.87], [-1.64, 4.63, 16.87], [3.82, 2.18, 16.96], [-2.23, 6.98, 17.08], [5.09, 6.81, 17.1], [0.78, 4.7, 17.17], [5.09, 3.34, 18.64], [0.55, 8.09, 18.72], [1.04, 1.32, 18.73], [5.99, 1.01, 18.8], [8.37, 1.42, 18.87], [1.82, 6.05, 18.87], [5.5, 8.3, 18.94], [7.44, 3.73, 19.02], [4.17, 5.53, 19.03], [-1.82, 8.23, 19.1], [0.87, 4.63, 20.59], [4.7, 0.14, 20.66], [4.03, 2.55, 20.66], [7.33, 6.64, 20.81], [1.62, 2.3, 20.9], [4.91, 6.94, 20.87], [2.5, 7.25, 20.94], [9.0, 2.1, 21.05], [-1.45, 4.49, 21.1], [2.36, 0.01, 21.15], [1.83, 5.69, 22.66], [5.6, 8.32, 22.79], [5.57, 0.93, 22.8], [4.31, 5.63, 22.85], [4.71, 3.25, 22.89], [-1.82, 7.84, 22.92], [7.1, 3.68, 23.06], [2.28, 3.33, 23.04], [-0.56, 5.75, 23.13], [7.99, 1.29, 23.09], [2.5, 0.12, 24.37], [4.66, 7.14, 24.64], [2.28, 7.14, 24.43], [-0.36, 2.57, 24.33], [-1.55, 4.54, 24.81], [4.9, 0.02, 24.9], [7.1, 6.8, 24.9], [4.27, 2.57, 25.09], [1.84, 2.16, 25.03], [7.31, 0.22, 25.13], [1.77, 5.35, 49.18], [3.39, 7.66, 49.04], [1.77, 8.82, 47.14], [0.13, 6.5, 47.27], [1.77, 5.34, 44.75], [3.4, 7.66, 44.71], [1.76, 8.81, 42.65], [0.13, 6.5, 42.65], [1.76, 5.34, 40.46], [3.4, 7.65, 40.46], [1.76, 8.81, 38.27], [0.13, 6.5, 38.27], [1.76, 5.34, 36.08], [3.4, 7.65, 36.08], [1.76, 8.81, 33.88], [0.13, 6.5, 33.88], [1.68, 5.36, 31.7], [3.42, 7.62, 31.79], [1.74, 8.81, 29.58], [0.05, 6.55, 29.35], [1.6, 5.57, 27.41], [3.49, 7.61, 27.6], [5.04, 3.03, 49.18], [6.67, 5.34, 49.04], [5.04, 6.5, 47.14], [3.4, 4.19, 47.27], [5.04, 3.03, 44.75], [6.68, 5.35, 44.71], [5.04, 6.5, 42.65], [3.4, 4.18, 42.65], [5.04, 3.03, 40.46], [6.67, 5.34, 40.46], [5.04, 6.5, 38.27], [3.4, 4.18, 38.27], [5.04, 3.03, 36.08], [6.67, 5.34, 36.08], [5.04, 6.5, 33.88], [3.4, 4.18, 33.88], [5.04, 3.01, 31.8], [6.71, 5.31, 31.83], [5.04, 6.44, 29.57], [3.2, 4.26, 29.22], [4.9, 2.96, 27.33], [6.75, 5.26, 27.48], [-1.5, 7.66, 49.18], [3.39, 0.71, 49.04], [1.77, 1.88, 47.14], [6.68, 8.81, 47.27], [-1.51, 7.66, 44.75], [3.4, 0.72, 44.71], [1.76, 1.87, 42.65], [6.67, 8.81, 42.65], [-1.51, 7.65, 40.46], [3.4, 0.71, 40.46], [1.76, 1.87, 38.27], [6.67, 8.81, 38.27], [-1.51, 7.65, 36.08], [3.4, 0.71, 36.08], [1.76, 1.87, 33.88], [6.67, 8.81, 33.88], [-1.56, 7.68, 31.71], [3.41, 0.73, 31.76], [1.69, 1.85, 29.5], [6.64, 8.76, 29.53], [-1.99, 7.67, 26.96], [3.39, 0.65, 27.55], [8.32, 0.72, 49.18], [0.12, 3.03, 49.04], [8.31, 4.19, 47.14], [6.68, 1.87, 47.27], [8.31, 0.72, 44.75], [0.13, 3.03, 44.71], [8.31, 4.18, 42.65], [6.67, 1.87, 42.65], [8.31, 0.71, 40.46], [0.13, 3.03, 40.46], [8.31, 4.18, 38.27], [6.67, 1.87, 38.27], [8.31, 0.71, 36.08], [0.13, 3.03, 36.08], [8.31, 4.18, 33.88], [6.67, 1.87, 33.88], [8.3, 0.69, 31.64], [0.16, 3.01, 31.81], [8.31, 4.17, 29.52], [6.7, 1.82, 29.42], [8.23, 0.7, 27.28], [0.11, 3.11, 27.43]], "largest_force_eV_per_A": 0.065}, "notes_on_the_results": {"warnings": ["In the slab of PbS, the elements' potentials have shifted from the bulk's by amounts that differ by 0.28 eV, and their mean places its edges.", "Spin–orbit coupling may close or invert PbS's gap, so its edges may be out by a few tenths of an eV.", "The comparison with measurements had no search of the whole zone, and took every spin–orbit shift from r²SCAN, so it doesn't test how the edges of PbS are found here."]}, "run_times": ["structure search with the learned potential PET-MAD and D3 (188 atoms): 382 s on 16 vCPUs (Intel Xeon).", "r²SCAN+rVV10 potentials and edges of a bulk crystal in our DFT code, 2 runs (2 to 40 atoms): 5 to 14 s each on 16 vCPUs (AMD EPYC).", "HSE06 band edges of a bulk crystal in our DFT code (40 atoms): 18 s on 60 vCPUs (AMD EPYC).", "HSE06 band edges of a bulk crystal in our DFT code (2 atoms): 8 s on 16 vCPUs (AMD EPYC).", "r²SCAN+rVV10 relaxation of a slab in our DFT code, 5 runs (88 to 188 atoms): 115 to 2,775 s each on 16 vCPUs (AMD EPYC, Intel Xeon).", "r²SCAN+rVV10 single point of a slab in our DFT code, 5 runs (88 to 188 atoms): 54 to 308 s each on 16 vCPUs (AMD EPYC, Intel Xeon).", "HSE06 band edges of La₂O₃, at listed points and over the zone, in our DFT code (40 atoms): 33 s on 16 vCPUs (AMD EPYC).", "HSE06 band edges of PbS, at listed points and over the zone, in our DFT code (2 atoms): 9 s on 16 vCPUs (AMD EPYC).", "HSE06 band edges of PbS over the zone, without and with spin–orbit coupling, each started from r²SCAN, in our DFT code (2 atoms): 54 s on 16 vCPUs (Intel Xeon)."]}